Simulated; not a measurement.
{"film": "amorphous In–Ga–Zn oxide (In:Ga:Zn = 1:4:1)", "defect": "an added N₂ molecule", "series": "N₂ molecules in amorphous In–Ga–Zn oxide (In:Ga:Zn = 1:4:1), from site to site", "method": "Plane-wave PAW DFT in our DFT code, at the one k-point (¼, ¼, ¼) and at the film's own fixed lattice. r²SCAN found the structures, with the middle of a smooth cutoff at 330 eV in the searches and then at 540 eV. HSE06, DD-PBE0 and HISS are single points at those structures, at 510 eV. DD-PBE0 has 1/ε∞ = 0.294 of exact exchange, by the film's calculated ε∞, and HISS is a double range-separated hybrid. An even number of electrons was relaxed without spin, and then tested for a lower magnetic state in r²SCAN, but not in the hybrids. \"HSE06, relaxed\" is no single point, but has each structure converged again in HSE06. At each charge DFT relaxed starting structures about the site. Where a first round of those gave a form of the wanted sort, with an even number of electrons, a learned potential proposed more. The lowest form of that sort was taken, which needn't be the lowest in the cell. Where hops were searched, it then settled, step by step, into any lower minimum that it reaches with its charge kept, either over less than 0.2 eV or, if that minimum is no hop away, by a way no higher than its lowest hop. The film wasn't annealed about it. Only whole, neutral N₂ was searched. The first starts lay within about 3.5 Å of the chosen O, and were followed wherever they relaxed to. No dispersion correction was added, which would lower a molecule's energy in the film. Its turning and rattling are treated as harmonic vibrations, which is crude in a wide void. A formation energy counts from the free molecule at rest. The edges are from a 2×2×2 mesh through Γ. Electrons that spread over more than a quarter of the atoms are the band's, and give no value. Atoms' charges and spins, lengths and harmonic wavenumbers are r²SCAN's, the last with all but the defect's own atoms held. A free energy adds the ideal gases, those atoms' modes and an O₂'s spin states, less the chosen O's three modes for each O of the film that those atoms include or replace, and no other change in the film's vibrations or edges. To see whether the glass itself had relaxed, each of r²SCAN's forms was undone and relaxed, which can miss a gain. A form one hop away wasn't, and may include one. It's the end of a hop that was recorded, and others may end lower. In, Ga and Zn count as bonded to O, F or N within 2.65, 2.35 and 2.5 Å, and to Cl within 0.35 more. Two anions are bonded within 2.1 Å, or 2.3 with Cl. A metal's count of O leaves out an added O₂. Its bond to O is broken or made if it passes that length by 0.15 Å on both sides. Coordinates are in Å from the middle of the defect's anions, or from the O that has most of a lone hole, as are a form's distances to the chosen site and to other forms. The film's change leaves out any atom that is added or taken out, with its bonds.", "film's_making": "The film is modelled by 8 cubic, periodic and stoichiometric cells of 174 atoms, with no surface and no hydrogen of their own. A learned potential cooled each from a melt, at 10 K/ps from 1,900 to 700 K, at no pressure. r²SCAN relaxed the cells to zero pressure, though a cube keeps a shear stress of about 1 GPa, and aged them: it put a vacancy (neutral, and +2) or a proton at each O, or a hydride beside each metal atom, relaxed, undid that and relaxed again, and kept any form that was over 0.04 eV lower with no O–O or metal–metal bond. A wider search can still find lower ones. A sputtered or ALD film isn't made so, and its structure may differ.", "known_errors": "At 30 sites of ten such defects in three compositions, r²SCAN's search was repeated with up to twice the starts and other random shakes. Of their 55 forms, 51 kept their energy within 0.05 eV. The other four differed by 0.3 to 0.5 eV (20 to 35% of r²SCAN's mean gap), two each way, so a search can miss a lower form. In cells four times as large, relaxed again in r²SCAN at the lower cutoff and with no new search, 55 formation energies moved by 0.13 eV, and 39 levels by 0.12 (root mean squares; both about 9% of that gap). Those of charged added O, of two holes and of two trapped electrons moved by up to 0.5. At the same structures, 16 r²SCAN levels differed in VASP by 0.04 eV, and 47 formation energies by 0.08 (root mean squares; 3 and 6% of that gap).", "lab_check": "No energy or level of this defect in an amorphous film was compared with a measurement, so those and their trends with composition are unchecked.", "cell": {"atoms": "In12 Ga48 Zn12 O102", "side_Å": 12.86, "film's_density_g/cm³": 5.53}, "site": "cell 5, site 155, an O that was chosen beside its cell's widest void", "cell's_gap_eV": {"r²SCAN": 1.69, "HSE06": 2.87, "DD-PBE0": 4.02, "HISS": 3.81, "HSE06, relaxed": 2.9}, "charges": [{"charge": "0", "starting_structures": "27", "it_is": "an N₂ molecule", "bonds": ["N–N at 1.094 Å"], "its_anions": [{"atom": "N", "its_metals_(and_how_many_O_each_has)": "none", "Bader_charge_e": -0.01}, {"atom": "N", "its_metals_(and_how_many_O_each_has)": "In at 2.48 Å (5 O)", "Bader_charge_e": -0.11}], "from_the_chosen_site_Å": 2.46, "film's_change": {"furthest_move": "O by 0.22 Å"}, "its_own_atoms'_wavenumbers_cm⁻¹": [2379, 303, 282, 252, 232, 166], "formation_energy_eV": {"r²SCAN": 1.36, "HSE06": 1.74, "DD-PBE0": 1.69, "HISS": 1.58, "HSE06, relaxed": 1.74}, "to_add_for_a_free_energy_eV": {"against": "1 bar of N₂", "100 °C": 0.65}}], "note_on_the_runs": "A run of rough relaxations has up to four, with the time of all and the steps of the longest.", "run_times": ["rough r²SCAN relaxations of a search, in our DFT code, 9 runs (174 to 176 atoms): 72 to 1,417 s each on 4 vCPUs (AMD EPYC, Intel Xeon).", "relaxations with a learned potential, and not DFT (176 atoms): 6 s on one shared H100.", "r²SCAN relaxation and single point, in our DFT code, 2 runs (174 to 176 atoms): 251 to 364 s each on 8 vCPUs (AMD EPYC, Intel Xeon).", "single points in HSE06, DD-PBE0, HISS, with the search for lower states, in our DFT code, 2 runs (174 to 176 atoms): 41 to 45 s each on one H100.", "HSE06 relaxation and single point, in our DFT code, 2 runs (174 to 176 atoms): 23 to 27 s each on one H100.", "r²SCAN force constants by finite differences, in our DFT code, 2 runs (174 to 176 atoms): 473 to 564 s each on 8 vCPUs (AMD EPYC, Intel Xeon).", "the molecule N₂ in each method, with its modes, in our DFT code (2 atoms): 301 s on 8 vCPUs (Intel Xeon).", "single points in r²SCAN, HSE06, DD-PBE0, HISS, with the search for lower states, in our DFT code (174 atoms): 129 s on one H100.", "single points in HSE06, with the search for lower states, in our DFT code (174 atoms): 39 s on one H100."]}